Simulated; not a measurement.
{"reaction": "ZrCl4 + SiH4 → Zr(SiH3)Cl3 + HCl", "what": "Silylation in the gas: the SiH3 of SiH4 takes the place of Cl on Zr, and that leaves with its H.", "about": "One reaction of two uncharged molecules in the gas. The first is a precursor for atomic layer or chemical vapour deposition, a fragment of one or the product of its earlier exchanges, and the other a co-reactant, etchant, by-product or radical that it may meet. Such reactions run where doses overlap, and are only analogues of those on a surface. The reaction was listed by rule, so the same pair may react faster in another way, and its molecules may never have been made. Each is taken as a monomer, though some, such as BH3 and many of Al's, dimerise. Formulas show which atoms are joined, and no multiple bonds.", "method": {"program": "PySCF 2.15.1, in Gaussian basis sets with density fitting. Elements beyond Kr have scalar-relativistic core potentials, and lighter ones no relativity.", "search": "The learned potential OrbMol-v2 searched each molecule's shapes, conformers and spins. It sought the path from random guesses with the bonds half made, and by drawing the free molecules together, and followed each saddle down on both sides. Isomers of one complex are taken to interconvert freely.", "structures": "The lowest few forms of each molecule and the lowest path's saddles were relaxed in ωB97X-D3(BJ), in def2-TZVP with def2-SVP on C and H. So were that path's intermediates, and the reactants' complex and the deepest one where the potential binds them by over 34 kJ/mol, in one whole spin. That functional also gave the harmonic vibrations (by finite differences), the dipoles, the Mayer bond orders and the Hirshfeld charges, whose free atoms are spherical, spin-restricted Hartree–Fock ones.", "energies": "Single points on those structures in def2-TZVPD, with no counterpoise correction. ωB97M-V is the main method, and each molecule has the spin that is lowest in it. Open shells are unrestricted, and so is a singlet saddle, pair's complex or molecule with a partly filled d shell, where ωB97X-D3(BJ) finds that lower. Those states were tested for stability only in that functional, from which the others start. The d⁰ molecules of Cr, Ru and Os were tested too, unless a doubt says otherwise, but are taken as open shells only where all four functionals prefer that by 8 kJ/mol or more, since exact exchange favours it. Other singlet molecules are restricted and untested. r²SCAN has no exact exchange, and usually puts barriers too low. Spin–orbit coupling is left out, but for the levels of free O, OH and halogen atoms, which are from separate first-order PBE0 runs in our DFT code.", "CCSD(T)": "On restricted Hartree–Fock orbitals with a frozen core, in def2-TZVPP, plus MP2's change on going to def2-QZVPP. It isn't extrapolated to a complete basis. Transition metals' outer s and p shells, and the d shells of Ga to Br and In to I, are correlated in these valence bases with no counterpoise correction, which overbinds their saddles and complexes (by up to 26 kJ/mol, or 39%, in a few tests in MP2).", "thermal_terms": "Ideal gases at 1 bar, of rigid rotors with unscaled harmonic vibrations, each in one conformer. The entropy of modes under about 100 cm⁻¹ is damped by Grimme's formula. All the methods share these terms.", "rates": "Transition-state theory from the free reactants over each saddle, with Eckart's tunnelling. That is in series with their meeting, as hard spheres 5 Å across, and with the products' parting, by detailed balance with such a meeting (or for a single product, with its falling apart at kT/h). They're forward rates, in the limit of high pressure, with any complex in a steady state. An error of 10 kJ/mol changes one eightfold at 300 °C. The shared entropies' error can be tenfold too, and isn't in the spread."}, "known_errors": ["Against measurements on small molecules, ωB97M-V missed three of our five marks. Its reaction enthalpies are off by 7 kJ/mol on average (8%) in 27 cases with no transition metal, which passed, and by 20 (24%) in 14 with one, which missed. Its 16 rates of abstraction are off threefold on average, which passed. Its 12 other rates are off twentyfold, and their changes between like cases by 106%, which missed. The worst are its only two of transition metals: Ti(NMe2)4 with NH3 is ten million times too slow, for no known reason, and Fe(CO)4 with H2, which changes spin, 20,000 times too fast. Its 20 activation energies are off by 7 kJ/mol (42%), which missed. In that order CCSD(T), which lacks that Ti case, is off by 6%, 16%, elevenfold, eightfold and 21%. Four more cases have no calculated rate. Nearly all the rates are of silanes and germanes, and none is of Mo, W, Ru, Rh or Ir, nor of an exchange between centres, a silylation, an addition to an oxo or a transfer of O.", "In 47 random cases with a rate, most of them small, a separate search from other random starts gave one over ten times higher in 1 (2%), by 300,000 times, and over ten times lower in 2.", "DFT refines only the potential's lowest saddle for a stage, unless that fails. "], "molecules": {"ZrCl4": {"spin": "singlet", "reacting_bonds": ["Zr–Cl 2.31 Å, order 1.12"], "charges_e": ["Zr +0.63"], "dipole_D": 0.01, "symmetry_number": 12}, "SiH4": {"spin": "singlet", "reacting_bonds": ["H–Si 1.48 Å, order 0.96"], "dipole_D": 0.0, "symmetry_number": 12}, "Zr(SiH3)Cl3": {"spin": "singlet", "reacting_bonds": ["Zr–Si 2.69 Å, order 0.97"], "charges_e": ["Zr +0.56"], "dipole_D": 0.44, "symmetry_number": 3}, "HCl": {"spin": "singlet", "reacting_bonds": ["H–Cl 1.28 Å, order 0.99"], "dipole_D": 1.26, "symmetry_number": 1}}, "reaction_enthalpy_at_298_K_kJ_mol": {"ωB97M-V": 198.8, "PW6B95-D3(BJ)": 196.5, "PBE0-D3(BJ)": 189.6, "r²SCAN-D4": 202.6, "CCSD(T)": 199.0, "range": "13.0 kJ/mol, 7% of their mean size", "signs": "agree"}, "of_which_zero_point_kJ_mol": -4.8, "reaction_entropy_at_298_K_J_mol_K": 24.2, "ωB97M-V_reaction_free_energy_at_1_bar_kJ_mol": {"100 °C": 190.3, "200 °C": 188.3, "300 °C": 186.2, "400 °C": 184.0}, "paths": [{"whole_spin": "singlet", "tries": 192, "path": "The lowest found. A lower one may exist.", "stages": [{"saddle_between": "the reactants' complex and the products' complex, by descents in DFT", "imaginary_mode_cm-1": "393i", "enthalpy_over_the_free_reactants_at_298_K_kJ_mol": {"ωB97M-V": 198.4, "PW6B95-D3(BJ)": 189.9, "PBE0-D3(BJ)": 175.2, "r²SCAN-D4": 183.3, "CCSD(T)": 199.4, "range": "24.2 kJ/mol, 13% of their mean size", "signs": "agree"}, "of_which_zero_point_kJ_mol": -2.8, "entropy_at_298_K_J_mol_K": -122.5, "parting": ["Zr–Cl 2.68 Å, order 0.48", "H–Si 2.09 Å, order 0.16"], "forming": ["Zr–Si 2.78 Å, order 0.79", "H–Cl 1.38 Å, order 0.68"], "charge_on_the_first_reactants_atoms_e": 0.0, "structure_Å": "Zr 0.00 0.00 0.00; Cl 0.22 2.24 0.59; Cl -2.61 0.44 -0.39; Cl 1.89 -0.97 0.94; Cl 0.16 -0.64 -2.23; Si -1.15 -1.76 1.82; H -0.64 -3.10 1.43; H -0.61 -1.36 3.14; H -2.64 -1.89 1.98; H -2.21 -0.49 0.55"}]}], "rates": {"°C": [100, 200, 300, 400], "log10_rate_constant_cm3_per_molecule_and_s": {"ωB97M-V": [-40.6, -34.5, -30.5, -27.7], "PW6B95-D3(BJ)": [-39.4, -33.6, -29.8, -27.0], "PBE0-D3(BJ)": [-37.4, -32.0, -28.4, -25.9], "r²SCAN-D4": [-38.5, -32.9, -29.2, -26.5], "CCSD(T)": [-40.7, -34.6, -30.6, -27.8], "range": [3.3, 2.6, 2.2, 1.9]}, "ωB97M-V_log10_chance_per_collision": [-31.2, -25.2, -21.2, -18.4], "ωB97M-V_limited_at_300_°C_by": "a saddle", "ωB97M-V_tunnelling_factor_at_the_highest_saddle": [1.1, 1.0, 1.0, 1.0]}, "run_times": ["search over shapes, conformers and spins, with the learned potential OrbMol-v2, 4 runs (2 to 8 atoms): 10 to 15 s each on 4 vCPUs (AMD EPYC, Intel Xeon).", "ωB97X-D3(BJ) relaxations and vibrations, and single points in four functionals, in PySCF, 2 runs (5 to 8 atoms): 164 to 227 s each on 8 vCPUs (AMD EPYC).", "ωB97X-D3(BJ) relaxations and vibrations, and single points in four functionals, in PySCF, 2 runs (2 to 5 atoms): 8 to 24 s each on 4 vCPUs (AMD EPYC).", "search for a reaction's path, with the learned potential OrbMol-v2, 2 runs (10 atoms): 232 to 259 s each on 16 vCPUs (AMD EPYC, Intel Xeon).", "ωB97X-D3(BJ) saddle search and vibrations, and single points in four functionals, in PySCF (10 atoms): 1,325 s on 8 vCPUs (AMD EPYC).", "CCSD(T) in a triple-zeta basis, and MP2 in that and a quadruple-zeta one, in PySCF (10 atoms): 1,250 s on 16 vCPUs (Intel Xeon).", "CCSD(T) in a triple-zeta basis, and MP2 in that and a quadruple-zeta one, in PySCF, 2 runs (5 to 8 atoms): 273 to 724 s each on 8 vCPUs (AMD EPYC).", "CCSD(T) in a triple-zeta basis, and MP2 in that and a quadruple-zeta one, in PySCF, 2 runs (2 to 5 atoms): 4 to 38 s each on 4 vCPUs (AMD EPYC)."]}